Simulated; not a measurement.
{"material": "F-43m GaSb(100) on I-4m2 KGa₃(112)", "family": "junctions of semiconductors and insulators", "design": {"substrate": "KGa3", "film": "GaSb", "fit": 1}, "method": "One abrupt interface between two stoichiometric slabs in vacuum, at 0 K, with the film strained to the substrate. Indices are on the axes of each space group's standard setting. Each crystal was relaxed beforehand in r²SCAN+rVV10 in VASP. The learned potential PET-MAD ranked its faces and endings, and with D3 chose the arrangement, and but for magnetic metals and some other magnets set the film's thinning and inner displacements and each slab's far face, which DFT holds as they are. r²SCAN+rVV10 in our DFT code (PAW, 480 eV, dipole correction) relaxed up to 6 Å on each side of the interface, and the same atoms of each slab alone, for up to three pairs of endings. The values are those of the pair with the highest work of separation less the cost of its two cuts, which is the potential's less what the bare slabs gain in DFT. That pair's bare film is then compared, by its shape, with a table, made once beforehand, of the substrates that this library's calculations relaxed for the same cut of its face. Here the most like of them lies clearly above the lowest in a cell that tiles this one, of those with no more paired anions. So the film is also started from that lowest slab, strained to fit, and relaxed and run in the same way as the search's. It ends 0.22 J/m² lower, so the work of separation, the film's bare levels and the dipole are that film's. The field that carries the film's band edges to the interface in the joined cell is still fitted with the search's own film. Band edges are those of the unstrained bulk crystals in HSE06, plus any spin–orbit shift, lined up by the atoms' potentials in each slab's middle, and followed to the interface along any field there. The spin–orbit shifts of KGa₃ and GaSb are from r²SCAN in VASP.", "check_against_measurements": {"summary": "The valence offsets were compared with published measurements on 103 pairs, whatever face was measured, and the conduction offsets on 40, many of them derived from measured gaps. They were 0.91 and 0.93 eV off (root mean square). Half of the valence offsets were within 0.38 eV, but 19 missed by over 1 eV, and the worst by 3.9 eV. Sorted afterwards, those with a face that is said to be made neutral by a partly filled plane, or with a warning of a field, did no better than predicting no change, and those with a gap of over 6 eV were about 1.2 eV off. The work and the dipole are unchecked. About a fifth of the library was added after this comparison: most of its magnets, ordered alloys and semimetals, every crystal of over 24 atoms, and those with Pr, Nd or a noble gas.", "properties": {"valence offset": {"bar": "missed, with a mean error in a change of 0.92 eV, against a bar of 0.35 and 1.76 for predicting no change", "least_change_taken_as_resolved": "0.95 eV"}, "conduction offset": {"bar": "missed, with a mean error in a change of 0.70 eV, against a bar of 0.35 and 1.42 for predicting no change", "least_change_taken_as_resolved": "0.95 eV"}}}, "known_limit": "Our DFT code often warns that a k-mesh, which is shifted off Γ, lacks the crystal's symmetry. For 107 bulk crystals with that warning, the HSE06 gaps were within 0.1 eV of VASP's. Its effect on the slabs is untested.", "warnings": ["Nothing tests how far the two crystals would react in time, or whether this interface could be grown. Other faces, endings or oxygen contents can give very different values."], "caution": "Some of these results are doubtful; see the notes after them.", "substrate": {"formula": "KGa3", "space_group": "I-4m2", "lattice_lengths_A": [6.18, 6.18, 14.661], "face": "(112)", "cells_in_the_ending": 1, "outer_planes_before_relaxing": "Ga, Ga at 0.5 Å, KGa at 0.9 Å, Ga at 1.5 Å (the cut goes through a plane of Ga₂, and leaves it partly filled, with Ga)", "on_the_relaxed_bare_face": "each element's outermost atom lies at a depth of 0.0 Å for Ga and 0.4 Å for K", "hse06_gap_eV": 0.52, "r2scan_rvv10_gap_without_spin_orbit_coupling_eV": 0.38, "spin_orbit_coupling_included": true, "bare_ionisation_energy_eV": 3.66, "bare_electron_affinity_eV": 3.14}, "film": {"formula": "GaSb", "space_group": "F-43m", "lattice_lengths_A": [6.11, 6.11, 6.11], "face": "(100)", "cells_in_the_ending": 2, "outer_planes_before_relaxing": "Sb, Ga₂ at 1.5 Å", "on_the_relaxed_bare_face": "each element's outermost atom lies at a depth of 0.0 Å for Sb and 0.8 Å for Ga", "note": "The lattice lengths are the unstrained crystal's, and the bare levels the strained film's.", "hse06_gap_eV": 0.61, "r2scan_rvv10_gap_without_spin_orbit_coupling_eV": 0.49, "spin_orbit_coupling_included": true, "bare_ionisation_energy_eV": 4.46, "bare_electron_affinity_eV": 3.85}, "fit": "4 cells of GaSb(100) on 1 of KGa₃(112), with [01-1] along [11-1], in 74.6 Å² and 136 atoms; the film is strained by +1.1% and −1.2% in the plane and +0.1% along its normal", "values": {"valence_offset_eV": 0.31, "conduction_offset_eV": 0.4, "work_of_separation_J_per_m2": null, "shortest_distance_across_A": 2.46, "interface_dipole_eV": null, "alignment": "staggered (type II), with the lower conduction edge in KGa₃ and the higher valence edge in GaSb"}, "standard_errors": {"valence_offset_eV": 0.13, "conduction_offset_eV": 0.13, "work_of_separation_J_per_m2": null, "shortest_distance_across_A": 0.01, "interface_dipole_eV": null}, "definitions": {"valence_offset_eV": "The film's valence edge less the substrate's.", "conduction_offset_eV": "The film's conduction edge less the substrate's.", "work_of_separation_J_per_m2": "The energy to part the interface into two relaxed slabs, with the film still strained.", "shortest_distance_across_A": "The shortest distance between an atom of the substrate and one of the film.", "interface_dipole_eV": "How far joining raises the film's levels against the substrate's, from where a common vacuum level puts them.", "standard_errors": "Rough allowances for tied endings or joined cells, a field in a slab, charge in r²SCAN's bands or a semimetal's gap on the k-mesh. They aren't statistical, and leave out the method's own error."}, "search": ["KGa₃ ends, before relaxing and in one cell of its face, in Ga, Ga at 0.5 Å, KGa at 0.9 Å, Ga at 1.5 Å (the cut goes through a plane of Ga₂, and leaves it partly filled, with Ga)", "GaSb(100) is made neutral by a partly filled outer plane, and ends, before relaxing and in 2 cells of its face, in Sb, Ga₂ at 1.5 Å"], "other_endings": null, "bonding": "shortest distance across 2.46 Å (Ga–Ga, the film's atom first); contacts within 1.17 times their covalent radii and 0.7 Å of both atoms' shortest: Ga–Ga 4.0 per nm² at 2.46–2.55 Å, Sb–Ga 5.4 per nm² at 2.64–2.90 Å, Ga–K 1.3 per nm² at 3.55 Å, Sb–K 1.3 per nm² at 3.89 Å", "structure": {"cell_A": [[8.534, 0.0, 0.0], [0.0, 8.739, 0.0], [0.0, 0.0, 61.44]], "symbols": "Ga Ga K Ga Ga K Ga Ga Ga K Ga Ga Ga Ga K Ga Ga K Ga Ga Ga K Ga Ga Ga Ga K Ga Ga K Ga Ga Ga K Ga Ga Ga Ga K Ga Ga K Ga Ga Ga K Ga Ga Ga Ga K Ga Ga K Ga Ga Ga K Ga Ga Ga Ga K Ga Ga K Ga Ga Ga K Ga Ga Sb Ga Ga Sb Sb Ga Ga Sb Sb Ga Ga Sb Sb Ga Ga Sb Sb Ga Ga Sb Sb Ga Ga Sb Sb Ga Ga Sb Sb Ga Ga Sb Sb Ga Ga Sb Sb Ga Ga Sb Sb Ga Ga Sb Sb Ga Ga Sb Sb Ga Ga Sb Sb Ga Ga Sb Sb Ga Ga Sb Sb Ga Ga Sb", "substrate_atoms": 72, "positions_from_the_learned_potential_A": [[2.96, 5.06, 6.94], [1.63, 7.28, 7.51], [3.1, 1.65, 7.46], [0.59, 4.92, 8.02], [3.98, 7.16, 8.39], [5.92, 4.33, 8.38], [5.93, 8.63, 8.74], [8.1, 7.51, 8.89], [2.68, 5.32, 9.69], [0.11, 2.16, 9.73], [1.94, 7.78, 10.18], [0.24, 5.7, 10.49], [5.17, 1.27, 10.64], [3.61, 3.45, 11.15], [5.41, 6.44, 11.59], [2.81, 0.91, 11.63], [6.07, 2.99, 12.14], [8.12, 0.0, 12.48], [8.12, 4.37, 12.48], [1.61, 3.03, 12.83], [4.87, 0.9, 13.37], [2.3, 6.55, 13.41], [4.15, 3.47, 13.8], [2.48, 1.34, 14.28], [7.46, 5.71, 14.43], [5.79, 7.84, 14.92], [7.64, 2.18, 15.31], [5.07, 5.27, 15.34], [8.33, 7.4, 15.89], [1.82, 4.37, 16.24], [1.82, 0.0, 16.24], [3.85, 7.4, 16.58], [7.1, 5.27, 17.13], [4.53, 2.18, 17.16], [6.39, 7.84, 17.55], [4.72, 5.71, 18.04], [1.16, 1.34, 18.19], [8.02, 3.47, 18.67], [1.35, 6.55, 19.06], [7.31, 0.9, 19.1], [2.03, 3.03, 19.64], [4.06, 0.0, 19.99], [4.06, 4.37, 19.99], [6.09, 3.03, 20.34], [0.81, 0.9, 20.88], [6.77, 6.55, 20.92], [0.09, 3.47, 21.31], [6.96, 1.34, 21.79], [3.4, 5.71, 21.94], [1.73, 7.84, 22.43], [3.58, 2.18, 22.82], [1.02, 5.27, 22.85], [4.27, 7.4, 23.39], [6.36, 4.3, 23.83], [6.32, 0.03, 23.79], [8.37, 7.36, 24.1], [3.1, 5.18, 24.55], [0.51, 1.95, 24.49], [2.36, 7.73, 25.13], [0.77, 5.66, 25.59], [5.54, 1.48, 25.7], [3.93, 3.43, 26.18], [5.82, 6.66, 26.34], [3.32, 0.63, 26.79], [6.08, 3.44, 27.53], [0.32, 8.5, 28.02], [8.41, 4.09, 27.24], [1.9, 2.58, 27.42], [5.67, 0.93, 28.17], [3.03, 5.77, 28.64], [4.95, 2.92, 29.76], [3.62, 0.34, 29.58], [4.96, 3.51, 54.5], [0.81, 0.74, 52.53], [0.8, 6.28, 52.53], [7.2, 5.7, 51.09], [7.21, 1.34, 51.09], [7.17, 7.89, 49.56], [7.22, 3.52, 49.55], [5.06, 3.51, 48.0], [0.79, 3.51, 48.0], [5.06, 5.7, 46.49], [5.06, 1.33, 46.49], [7.19, 5.7, 44.94], [7.19, 1.33, 44.94], [2.93, 3.51, 43.43], [7.19, 3.51, 43.43], [5.06, 3.51, 41.88], [0.79, 3.51, 41.88], [5.06, 5.7, 40.38], [0.79, 5.7, 40.38], [7.19, 5.7, 38.83], [7.19, 1.33, 38.83], [2.93, 3.51, 37.32], [7.19, 3.51, 37.32], [5.06, 3.51, 35.77], [0.79, 3.51, 35.77], [0.76, 1.36, 34.33], [0.86, 5.66, 34.22], [7.27, 5.59, 32.68], [7.2, 1.27, 32.79], [7.88, 7.86, 31.39], [6.99, 3.35, 31.15], [0.75, 3.34, 29.74], [0.69, 7.88, 54.5], [5.07, 5.11, 52.53], [5.07, 1.91, 52.53], [2.94, 1.33, 51.09], [2.94, 5.71, 51.09], [2.9, 3.52, 49.56], [2.95, 7.89, 49.55], [0.79, 7.88, 48.0], [5.06, 7.88, 48.0], [0.79, 1.33, 46.49], [0.79, 5.7, 46.49], [2.93, 1.33, 44.94], [2.93, 5.7, 44.94], [7.19, 7.88, 43.43], [2.93, 7.88, 43.43], [0.79, 7.88, 41.88], [5.06, 7.88, 41.88], [0.79, 1.33, 40.38], [5.06, 1.33, 40.38], [2.93, 1.33, 38.83], [2.93, 5.7, 38.83], [7.19, 7.88, 37.32], [2.93, 7.88, 37.32], [0.79, 7.88, 35.77], [5.06, 7.88, 35.77], [5.08, 5.73, 34.19], [5.02, 1.3, 34.26], [2.84, 1.38, 32.74], [2.94, 5.85, 32.57], [2.99, 3.55, 31.17], [1.95, 8.06, 31.21], [5.99, 7.46, 29.58]], "relaxed_positions_A": [[2.96, 5.06, 6.94], [1.63, 7.28, 7.51], [3.1, 1.65, 7.46], [0.59, 4.92, 8.02], [3.98, 7.16, 8.39], [5.92, 4.33, 8.38], [5.93, 8.63, 8.74], [8.1, 7.51, 8.89], [2.68, 5.32, 9.69], [0.11, 2.16, 9.73], [1.94, 7.78, 10.18], [0.24, 5.7, 10.49], [5.17, 1.27, 10.64], [3.61, 3.45, 11.15], [5.41, 6.44, 11.59], [2.81, 0.91, 11.63], [6.07, 2.99, 12.14], [8.12, 0.0, 12.48], [8.12, 4.37, 12.48], [1.61, 3.03, 12.83], [4.87, 0.9, 13.37], [2.3, 6.55, 13.41], [4.15, 3.47, 13.8], [2.48, 1.34, 14.28], [7.46, 5.71, 14.43], [5.79, 7.84, 14.92], [7.64, 2.18, 15.31], [5.07, 5.27, 15.34], [8.33, 7.4, 15.89], [1.82, 4.37, 16.24], [1.82, 0.0, 16.24], [3.85, 7.4, 16.58], [7.1, 5.27, 17.13], [4.53, 2.18, 17.16], [6.39, 7.84, 17.55], [4.72, 5.71, 18.04], [1.16, 1.34, 18.19], [8.02, 3.47, 18.67], [1.35, 6.55, 19.06], [7.31, 0.9, 19.1], [2.03, 3.03, 19.64], [4.06, 0.0, 19.99], [4.06, 4.37, 19.99], [6.09, 3.03, 20.34], [0.81, 0.9, 20.88], [6.77, 6.55, 20.92], [0.09, 3.47, 21.31], [6.96, 1.34, 21.79], [3.4, 5.71, 21.94], [1.73, 7.84, 22.43], [3.58, 2.18, 22.82], [1.02, 5.27, 22.85], [4.27, 7.4, 23.39], [6.33, 4.34, 23.8], [6.31, 0.03, 23.78], [8.34, 7.37, 24.11], [3.03, 5.19, 24.6], [0.48, 1.96, 24.48], [2.35, 7.77, 25.09], [0.71, 5.7, 25.64], [5.59, 1.48, 25.69], [3.94, 3.38, 26.1], [5.82, 6.64, 26.39], [3.33, 0.74, 26.75], [6.03, 3.41, 27.52], [0.29, 8.52, 28.04], [8.36, 4.05, 27.24], [1.8, 2.64, 27.34], [5.64, 0.93, 28.17], [2.97, 5.74, 28.7], [5.05, 3.04, 29.82], [3.51, 0.34, 29.51], [5.0, 3.51, 54.55], [0.86, 0.74, 52.57], [0.85, 6.27, 52.57], [7.25, 5.7, 51.13], [7.25, 1.34, 51.13], [7.22, 7.89, 49.61], [7.26, 3.52, 49.6], [5.11, 3.51, 48.04], [0.84, 3.51, 48.04], [5.11, 5.7, 46.54], [5.11, 1.33, 46.54], [7.24, 5.7, 44.99], [7.24, 1.33, 44.99], [2.97, 3.51, 43.48], [7.24, 3.51, 43.48], [5.11, 3.51, 41.93], [0.84, 3.51, 41.93], [5.11, 5.7, 40.42], [0.84, 5.7, 40.42], [7.24, 5.7, 38.87], [7.24, 1.33, 38.87], [2.97, 3.51, 37.36], [7.24, 3.51, 37.36], [5.11, 3.51, 35.81], [0.84, 3.51, 35.81], [0.79, 1.35, 34.37], [0.92, 5.66, 34.27], [7.32, 5.63, 32.74], [7.24, 1.32, 32.81], [7.88, 7.89, 31.41], [7.05, 3.44, 31.2], [0.79, 3.13, 29.78], [0.74, 7.88, 54.55], [5.12, 5.11, 52.57], [5.12, 1.9, 52.57], [2.98, 1.33, 51.13], [2.99, 5.71, 51.13], [2.95, 3.52, 49.61], [3.0, 7.89, 49.6], [0.84, 7.88, 48.04], [5.11, 7.88, 48.04], [0.84, 1.33, 46.54], [0.84, 5.7, 46.54], [2.97, 1.33, 44.99], [2.97, 5.7, 44.99], [7.24, 7.88, 43.48], [2.97, 7.88, 43.48], [0.84, 7.88, 41.93], [5.11, 7.88, 41.93], [0.84, 1.33, 40.42], [5.11, 1.33, 40.42], [2.97, 1.33, 38.87], [2.97, 5.7, 38.87], [7.24, 7.88, 37.36], [2.97, 7.88, 37.36], [0.84, 7.88, 35.81], [5.11, 7.88, 35.81], [5.11, 5.73, 34.22], [5.08, 1.3, 34.3], [2.89, 1.33, 32.79], [2.98, 5.82, 32.58], [3.02, 3.48, 31.2], [1.94, 8.05, 31.22], [5.94, 7.49, 29.62]], "largest_force_eV_per_A": 0.04}, "notes_on_the_results": {"warnings": ["Alone, the slab of KGa₃ has states deep in its gap, as a face that isn't fully reconstructed does. Its bare levels, the dipole and the work may therefore be far from a real surface's, and so may the line-up where the crystals hardly bond.", "The slab of GaSb carries a field, by which its levels are put 0.37 eV higher at the interface than in its middle. The values are less sure for that.", "Alone, the slab of GaSb has states deep in its gap, as a face that isn't fully reconstructed does. Its bare levels, the dipole and the work may therefore be far from a real surface's, and so may the line-up where the crystals hardly bond.", "The joined cell has next to no gap in r²SCAN, so the offsets depend on how the states there are filled.", "The crystals have begun to react or mix, and the values include that. These atoms have lost at least half of their shortest bonds to their own crystal, and are bonded to the other: 1 Ga of KGa₃ (from Ga to Ga) and 1 Sb of GaSb (from Ga to Ga).", "Alone, the slab of GaSb has rearranged, moving an atom of Ga by 2.5 Å. Its bare levels are that slab's, and the work is measured against it.", "The joined cell is the search's own, and wasn't started again from the lower bare film, so it may not be the lowest. A lower one would have a higher work, and could have another line-up and dipole.", "The comparison with measurements had each search's own bare slabs and joined cell, so it doesn't test a work that is found this way.", "Another pair of endings ties with the first, in this ranking or in the potential's alone, so its values could have come first."], "why_null": "Values of work_of_separation_J_per_m2, other_endings and interface_dipole_eV that aren't known to be sound are left out."}, "run_times": ["structure search with the learned potential PET-MAD and D3 (136 atoms): 217 s on 16 vCPUs (Intel Xeon).", "r²SCAN+rVV10 potentials and edges of a bulk crystal in our DFT code, 2 runs (2 to 12 atoms): 4 to 23 s each on 16 vCPUs (AMD EPYC, Intel Xeon).", "HSE06 band edges of a bulk crystal in our DFT code, 2 runs (2 to 12 atoms): 8 to 25 s each on 16 vCPUs (AMD EPYC, Intel Xeon).", "r²SCAN+rVV10 relaxation of a slab in our DFT code, 5 runs (64 to 136 atoms): 100 to 423 s each on 16 vCPUs (Intel Xeon).", "r²SCAN+rVV10 single point of a slab in our DFT code, 2 runs (136 atoms): 308 to 523 s each on 60 vCPUs (Intel Xeon).", "r²SCAN+rVV10 single point of a slab in our DFT code, 3 runs (64 to 72 atoms): 109 to 129 s each on 16 vCPUs (Intel Xeon).", "r²SCAN+rVV10 relaxation of the film that starts from the table's slab in our DFT code (64 atoms): 125 s on 16 vCPUs (Intel Xeon).", "r²SCAN+rVV10 single point of the film that starts from the table's slab in our DFT code (64 atoms): 225 s on 16 vCPUs (Intel Xeon).", "HSE06 band edges of KGa₃, at listed points and over the zone, in our DFT code (12 atoms): 40 s on 16 vCPUs (AMD EPYC).", "HSE06 band edges of GaSb, at listed points and over the zone, in our DFT code (2 atoms): 11 s on 16 vCPUs (AMD EPYC)."]}